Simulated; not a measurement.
{"series": "Adsorption of SiH3(NSi2H6) on H-ended (100) faces", "what_changes": "the semiconductor", "about": "These values are gathered from the members' own records, and the series may have further members that aren't given here. A pair of members is compared in the methods that have both. The methods disagree on it if two put it in opposite orders, each by more than any stated margin, and it's otherwise too close to tell if one is within that margin. Signs are counted likewise. A percentage is null where the mean size is within the margin. Agreement between methods doesn't show that they're right.", "quantities": [{"quantity": "adsorption energy, in eV", "methods_and_checks": ["Plane-wave PAW DFT, with one adsorbate in a periodic slab's cell. A learned potential proposed the poses, r²SCAN+rVV10 relaxed the best, and the other functionals took its lowest structure, which they relaxed again on metals and left as it was elsewhere, so another form may be lower in them. Each value is for the lowest structure found in which the adsorbate stays whole, counted from the clean slab and the free adsorbate, and is negative for binding. A member that reacted in every start, or in effect in its lowest structure, is missing. Reactions weren't searched for and no barrier was calculated, so a member with no remark on a lower product may be only metastable too. Members can also differ in their cell, as each one's coverage shows, and unlike surfaces in their slab's thickness and in how fully they're ended."], "members": [{"member": "Si(100)-(2×1), with one H on each dimer atom", "note": "0.8 per nm²; no bond to the surface; its class is unchecked against measurements", "r²SCAN+rVV10": -0.42, "rev-vdW-DF2": -0.44, "RPBE-D3": -0.4, "HSE06-D3": -0.64, "ωB97M-V": -0.58}, {"member": "Si₀.₅Ge₀.₅(100)-(2×1), with one H on each dimer atom", "note": "0.8 per nm²; no bond to the surface; its class is unchecked against measurements", "r²SCAN+rVV10": -0.44, "rev-vdW-DF2": -0.44, "RPBE-D3": -0.43, "HSE06-D3": -0.66, "ωB97M-V": -0.59}, {"member": "Ge(100)-(2×1), with one H on each dimer atom", "note": "0.8 per nm²; no bond to the surface; its class is unchecked against measurements", "r²SCAN+rVV10": -0.44, "rev-vdW-DF2": -0.41, "RPBE-D3": -0.41, "HSE06-D3": -0.65, "ωB97M-V": -0.58}], "agreement": {"margin": 0.05, "all methods": {"on_each_member's_sign": {"agree": 3, "disagree": 0}, "on_each_pair's_order": {"agree": 0, "disagree": 0, "too_close_to_tell": 3}}, "rev-vdW-DF2 against r²SCAN+rVV10": {"on_each_member's_sign": {"agree": 3, "disagree": 0}, "on_each_pair's_order": {"agree": 0, "disagree": 0, "too_close_to_tell": 3}, "mean_difference": 0.00333, "mean_absolute_difference_as_percent_of_the_mean_size": 3.8, "mean_absolute_difference_in_changes_between_members_as_percent_of_their_mean_size": null}, "RPBE-D3 against r²SCAN+rVV10": {"on_each_member's_sign": {"agree": 3, "disagree": 0}, "on_each_pair's_order": {"agree": 0, "disagree": 0, "too_close_to_tell": 3}, "mean_difference": 0.02, "mean_absolute_difference_as_percent_of_the_mean_size": 4.6, "mean_absolute_difference_in_changes_between_members_as_percent_of_their_mean_size": null}, "HSE06-D3 against r²SCAN+rVV10": {"on_each_member's_sign": {"agree": 3, "disagree": 0}, "on_each_pair's_order": {"agree": 0, "disagree": 0, "too_close_to_tell": 3}, "mean_difference": -0.217, "mean_absolute_difference_as_percent_of_the_mean_size": 50.0, "mean_absolute_difference_in_changes_between_members_as_percent_of_their_mean_size": null}, "ωB97M-V against r²SCAN+rVV10": {"on_each_member's_sign": {"agree": 3, "disagree": 0}, "on_each_pair's_order": {"agree": 0, "disagree": 0, "too_close_to_tell": 3}, "mean_difference": -0.15, "mean_absolute_difference_as_percent_of_the_mean_size": 34.6, "mean_absolute_difference_in_changes_between_members_as_percent_of_their_mean_size": null}}}]}